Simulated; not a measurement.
{"series": "Adsorption of HF on AlN(0001)", "what_changes": "how the surface is ended", "about": "These values are gathered from the members' own records, and the series may have further members that aren't given here. A pair of members is compared in the methods that have both. The methods disagree on it if two put it in opposite orders, each by more than any stated margin, and it's otherwise too close to tell if one is within that margin. Signs are counted likewise. A percentage is null where the mean size is within the margin. Agreement between methods doesn't show that they're right.", "quantities": [{"quantity": "adsorption energy, in eV", "methods_and_checks": ["Plane-wave PAW DFT, with one adsorbate in a periodic slab's cell. A learned potential proposed the poses, r²SCAN+rVV10 relaxed the best, and the other functionals took its lowest structure, which they relaxed again on metals and left as it was elsewhere, so another form may be lower in them. Each value is for the lowest structure found in which the adsorbate stays whole, counted from the clean slab and the free adsorbate, and is negative for binding. A member that reacted in every start, or in effect in its lowest structure, is missing. Reactions weren't searched for and no barrier was calculated, so a member with no remark on a lower product may be only metastable too. Members can also differ in their cell, as each one's coverage shows, and unlike surfaces in their slab's thickness and in how fully they're ended."], "members": [{"member": "AlN(0001), with three F for every four top Al atoms", "note": "1.0 per nm²; F bonded to the surface's Al at 1.77 Å, hydrogen-bonded, with 1 F–H bond much stretched, with 3 Al–F bonds of the slab opened; its class is unchecked against measurements; its own record has a doubt", "r²SCAN+rVV10": -1.7, "rev-vdW-DF2": -1.41, "RPBE-D3": -1.31, "HSE06-D3": -1.58, "ωB97M-V": -1.48}, {"member": "AlN(0001), with NH₂ on three in four of the top Al atoms and NH₃ on the rest", "note": "1.0 per nm²; hydrogen-bonded; the search also met a lower product of a reaction, at -1.66 eV in r²SCAN+rVV10; its class is unchecked against measurements", "r²SCAN+rVV10": -0.48, "rev-vdW-DF2": -0.4, "RPBE-D3": -0.4, "HSE06-D3": -0.41, "ωB97M-V": -0.34}, {"member": "AlN(0001), with OH on three in four of the top Al atoms and H₂O on the rest", "note": "1.0 per nm²; hydrogen-bonded; counted from a metastable form of the clean slab; the search also met a lower product of a reaction, at -0.97 eV in r²SCAN+rVV10; its class is unchecked against measurements", "r²SCAN+rVV10": -0.94, "rev-vdW-DF2": -0.89, "RPBE-D3": -0.7, "HSE06-D3": -0.89, "ωB97M-V": -0.78}], "agreement": {"margin": 0.05, "all methods": {"on_each_member's_sign": {"agree": 3, "disagree": 0}, "on_each_pair's_order": {"agree": 3, "disagree": 0}}, "rev-vdW-DF2 against r²SCAN+rVV10": {"on_each_member's_sign": {"agree": 3, "disagree": 0}, "on_each_pair's_order": {"agree": 3, "disagree": 0}, "mean_difference": 0.14, "mean_absolute_difference_as_percent_of_the_mean_size": 13.5, "mean_absolute_difference_in_changes_between_members_as_percent_of_their_mean_size": 19.7}, "RPBE-D3 against r²SCAN+rVV10": {"on_each_member's_sign": {"agree": 3, "disagree": 0}, "on_each_pair's_order": {"agree": 3, "disagree": 0}, "mean_difference": 0.237, "mean_absolute_difference_as_percent_of_the_mean_size": 22.8, "mean_absolute_difference_in_changes_between_members_as_percent_of_their_mean_size": 25.4}, "HSE06-D3 against r²SCAN+rVV10": {"on_each_member's_sign": {"agree": 3, "disagree": 0}, "on_each_pair's_order": {"agree": 3, "disagree": 0}, "mean_difference": 0.08, "mean_absolute_difference_as_percent_of_the_mean_size": 7.7, "mean_absolute_difference_in_changes_between_members_as_percent_of_their_mean_size": 5.7}, "ωB97M-V against r²SCAN+rVV10": {"on_each_member's_sign": {"agree": 3, "disagree": 0}, "on_each_pair's_order": {"agree": 3, "disagree": 0}, "mean_difference": 0.173, "mean_absolute_difference_as_percent_of_the_mean_size": 16.7, "mean_absolute_difference_in_changes_between_members_as_percent_of_their_mean_size": 6.6}}}]}